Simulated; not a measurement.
{"formula": "Ra2CuO2Br", "space_group": "R-3m", "property": "orbital make-up of the electronic states", "method": {"name": "r²SCAN+rVV10, with Löwdin's projections of the states", "program": "our DFT code", "known_error": "In our tests on 61 crystals, our DFT code and VASP agreed within 0.05 eV on a centre and 1 point on a share nine times in ten, but another choice of orbitals often changes a share by 10 to 60% of itself, and typically moves a centre by 0.1 eV, or by 0.3 for an early metal's d and 0.7 for a metal's p."}, "notes": ["Our DFT code projects the states on free atoms' orbitals, made orthogonal by Löwdin's method, and our own script averages over energy, so counts and shares are approximate.", "A shell's centre is the mean energy of the middle 80% of its filled states, over all its element's atoms, and its marks are the means around their 10% and 90% points. Its count includes its share of the bonds, so a formally empty shell has one too.", "What a shell has below the lowest energy that is counted, as in the 2s bands of N, O and F, is left out, so its count can be short.", "Energies are from the valence-band top, and states are counted down to −12 eV. A shell may have gaps between its marks, so its centre is a mean and needn't be a level. Weight in a distant band can pull a mark far out, and the centre too.", "The shares of the highest filled and the lowest empty state are means over any states that are degenerate with them. Those within 0.3 eV can differ, since a flatter band nearby can outweigh that state.", "The rest of the states lies in shells that aren't named, such as most elements' outer s, or in no orbital, as between the atoms. At the lowest empty state it is so large that the named shells are a poor description. Most metals' empty p shells aren't projected on, so their neighbours' counts and shares take in part of that weight.", "The empty d shell of Ra is projected on for the shares, and not for the counts.", "The d shell of Ra is wide enough to take in part of the neighbours' states, so its weight in the filled states can be too high.", "These states are calculated without spin–orbit coupling, which would split Br 4p.", "The remaining notes are on the crystal's structure and ground state.", "Nearly all the compounds of Ra from which the hull is built are copies of like elements' compounds, so a missing competing phase is likelier than usual.", "r²SCAN+rVV10 puts Cu's and Ag's filled d levels too high, so such a compound's gap is typically 0.8 to 1.5 eV too narrow, and can close."], "structure": {"cell": {"a": 4.425, "c": 29.529}, "sites": [["Ra", "6c", 0, 0, 0.2491], ["Cu", "3a", 0, 0, 0], ["O", "6c", 0, 0, 0.0604], ["Br", "3b", 0, 0, 0.5]], "relaxed_in": "r²SCAN+rVV10", "starting_structure": "a guess, made by putting other elements into another crystal's structure, with its cell estimated from like compounds, by learned potentials and a fit to DFT's volumes"}, "values": {"filled_shells": {"Cu 3d": {"electrons_per_atom": 9.5, "centre_eV": -1.47, "lower_mark_eV": -3.4, "upper_mark_eV": -0.2}, "O 2p": {"electrons_per_atom": 5.4, "centre_eV": -2.53, "lower_mark_eV": -4.7, "upper_mark_eV": -0.4}, "Br 4p": {"electrons_per_atom": 5.8, "centre_eV": -3.43, "lower_mark_eV": -3.8, "upper_mark_eV": -2.9}}, "shares_within_0.3_eV_of_the_valence_band_top_percent": {"Cu 3d": 53, "O 2p": 39, "Ra 6d": 5, "the rest": 3}, "shares_within_0.3_eV_of_the_conduction_band_bottom_percent": {"Ra 6d": 44, "O 2p": 10, "Cu 3d": 6, "Br 4p": 2, "the rest": 38}, "shares_of_the_highest_filled_state_percent": {"Cu 3d": 49, "O 2p": 45, "Ra 6d": 3, "the rest": 3}, "shares_of_the_lowest_empty_state_percent": {"Cu 3d": 19, "O 2p": 7, "the rest": 74}}, "ground_state": {"method": "r²SCAN+rVV10", "program": "our DFT code", "energy_above_hull_meV_per_atom": 0, "magnetic_order": "none"}, "run_times": {"this_property": ["Our DFT code, r²SCAN+rVV10 single point with density of states, 2 runs (6 atoms, 7×7×7 k-mesh, 15×15×15 k-mesh for the density of states): 31 to 34 s each on 16 vCPUs (Intel Xeon).", "Of these, the runs added for the analysis of the shells (methods run: r²SCAN+rVV10) used 8.3 vCPU-minutes.", "Of these, the runs added for the analysis of the band edges (methods run: r²SCAN+rVV10) used 9.1 vCPU-minutes.", "A calculation may also rest on runs that weren't added for it."]}}